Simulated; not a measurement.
{"formula": "FrAuTl2", "space_group": "Cmcm", "property": "Bader charges", "method": {"name": "r²SCAN, with Bader's analysis of the density", "program": "our DFT code", "known_error": "In our tests on over 100 crystals, our DFT code's and VASP's mean charges of an element differed by 0.01 e in the median, and by about 0.3 e at most, in perchlorates, where our DFT code's match a calculation with all the electrons."}, "notes": ["A Bader charge is not an oxidation state: in a salt it's usually smaller, and in an alloy it also counts how the atoms share the space.", "Our own script averages the atoms' charges, and gives any maximum of the density on a bond between two like atoms of a non-metal or metalloid to those atoms.", "Electrons between the atoms, as in an electride, count as an atom's unless the density has a maximum there.", "The values leave out spin–orbit coupling.", "The remaining notes are on the crystal's structure and ground state.", "Nearly all the compounds of Fr from which the hull is built are copies of like elements' compounds, so a missing competing phase is likelier than usual."], "structure": {"cell": {"a": 4.597, "b": 14.249, "c": 8.687}, "sites": [["Fr", "4c", 0, 0.0375, 0.25], ["Au", "4c", 0, 0.7638, 0.25], ["Tl", "8f", 0, 0.3284, 0.0571]], "relaxed_in": "r²SCAN", "starting_structure": "a guess, made by putting other elements into another crystal's structure, with its cell estimated from like compounds, by learned potentials and a fit to DFT's volumes"}, "values": {"mean_charges_e": {"Fr": 0.68, "Au": -0.72, "Tl": 0.02}, "mean_basin_volumes_Å3": {"Fr": 44.0, "Au": 29.9, "Tl": 34.2}}, "ground_state": {"method": "r²SCAN", "program": "our DFT code", "energy_above_hull_meV_per_atom": 2, "magnetic_order": "none"}, "run_times": {"this_property": ["Our DFT code, r²SCAN single point with Bader charges (8 atoms, 324 k-points): 24 s on 4 vCPUs (AMD EPYC)."]}}